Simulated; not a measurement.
{"material": "amorphous Si₆₅La₂₁Sc₁₄ oxide", "family": "silicate, aluminate and oxynitride glasses", "design": {"Al": 0, "Mg": 0, "Sr": 0, "La": 21, "Y": 0, "Sc": 14, "Ta": 0, "Ti": 0, "nitrogen": 0}, "nominal_atomic_percent": {"Si": 23.01, "La": 7.43, "Sc": 4.96, "O": 64.6}, "method": "One small cell of this glass, which a learned potential quenched from the melt. r²SCAN in the DFT code relaxed the atoms without spin, in a cell whose volume the potential had set, and HSE06 was run on the result. A gap lies between a cell's highest filled and lowest empty levels at Γ, so tail and defect states count. The formation energy is from the elements' crystals and O₂ and N₂ molecules, with no correction. The quench is many orders of magnitude faster than any real melt's, and the glass has no hydrogen or pores, so a deposited film may be denser or lighter. This composition may crystallise or unmix when it is really melted.", "check_against_measurements": "None of these values has been checked against measurements.", "atoms_in_the_cell": {"La": 6, "O": 53, "Sc": 4, "Si": 19}, "shows_crystalline_order": false, "formation_energy_ev_per_atom": -3.19, "r2scan_gap_ev": 4.878, "hse06_gap_ev": 6.206, "relaxation": {"converged": true, "steps": 7, "energy_change_ev": -0.112, "largest_force_left_ev_per_angstrom": 0.05}, "structure_from_the_learned_potential": {"cubic_cell_side_angstrom": 10.586, "positions_angstrom": {"La": [[4.922, 9.526, 7.296], [9.902, 4.72, 1.663], [9.114, 0.942, 0.782], [7.748, 1.799, 7.743], [4.381, 2.773, 6.266], [6.138, 6.896, 4.44]], "O": [[7.711, 5.866, 1.692], [7.028, 10.326, 8.272], [2.39, 10.465, 3.713], [1.386, 7.422, 7.532], [7.424, 5.812, 9.12], [8.798, 2.702, 2.542], [5.636, 2.811, 8.625], [6.418, 9.198, 5.284], [0.904, 9.162, 10.428], [3.328, 0.506, 6.509], [5.474, 0.081, 3.35], [4.537, 7.302, 6.266], [1.284, 1.559, 5.437], [7.866, 0.765, 4.133], [2.072, 8.186, 4.986], [9.077, 4.124, 10.218], [0.937, 3.75, 8.647], [5.479, 4.898, 6.015], [8.394, 7.709, 3.749], [4.941, 1.685, 0.519], [10.066, 5.988, 8.619], [8.416, 5.744, 5.333], [2.922, 3.394, 1.417], [6.305, 8.084, 8.941], [3.059, 4.941, 6.837], [5.262, 5.241, 2.68], [0.892, 9.836, 6.69], [9.823, 9.5, 1.95], [7.824, 9.392, 0.164], [0.703, 2.31, 0.192], [1.178, 1.928, 2.716], [5.993, 3.896, 0.66], [10.35, 5.97, 3.49], [5.57, 6.452, 0.294], [2.616, 0.761, 0.799], [1.597, 8.307, 2.345], [8.435, 3.05, 5.238], [1.572, 1.329, 8.191], [7.378, 1.84, 10.222], [4.563, 9.697, 1.056], [6.365, 8.314, 2.389], [4.825, 5.956, 8.469], [6.319, 2.838, 3.606], [9.722, 1.565, 8.957], [10.2, 7.695, 5.649], [8.97, 8.596, 8.535], [0.05, 4.514, 5.973], [3.428, 2.388, 4.046], [5.997, 1.063, 5.939], [10.142, 7.218, 0.791], [8.544, 4.166, 7.526], [4.133, 10.517, 9.205], [4.023, 8.437, 3.329]], "Sc": [[1.138, 5.246, 7.428], [0.053, 7.87, 9.134], [4.676, 3.231, 2.478], [8.26, 8.028, 1.76]], "Si": [[0.576, 2.269, 9.08], [6.193, 5.394, 1.359], [1.955, 2.146, 1.263], [8.821, 5.026, 8.94], [4.043, 0.33, 0.14], [9.46, 6.801, 4.516], [4.437, 5.814, 6.883], [7.841, 2.393, 3.817], [1.742, 0.637, 6.741], [7.603, 9.122, 9.168], [9.059, 4.375, 5.962], [6.461, 0.102, 4.678], [6.023, 6.535, 9.349], [2.469, 8.865, 3.579], [1.012, 8.285, 6.199], [2.088, 1.446, 4.006], [0.41, 8.587, 1.268], [5.136, 9.319, 2.489], [5.97, 2.596, 10.197]]}}, "structure_relaxed_by_dft": {"cubic_cell_side_angstrom": 10.586, "positions_angstrom": {"La": [[4.903, 9.516, 7.293], [9.924, 4.709, 1.67], [9.205, 0.869, 0.734], [7.756, 1.775, 7.747], [4.341, 2.756, 6.313], [6.142, 6.874, 4.467]], "O": [[7.726, 5.833, 1.728], [6.997, 10.314, 8.286], [2.33, 10.498, 3.706], [1.369, 7.503, 7.541], [7.463, 5.828, 9.106], [8.844, 2.633, 2.532], [5.672, 2.784, 8.647], [6.385, 9.197, 5.299], [0.704, 9.295, 10.485], [3.306, 0.436, 6.435], [5.497, 0.078, 3.338], [4.576, 7.282, 6.285], [1.299, 1.63, 5.415], [7.874, 0.755, 4.192], [2.056, 8.22, 5.003], [9.102, 4.126, 10.211], [0.945, 3.775, 8.632], [5.447, 4.852, 6.005], [8.354, 7.705, 3.77], [4.985, 1.669, 0.533], [10.091, 6.013, 8.618], [8.396, 5.759, 5.352], [2.977, 3.39, 1.376], [6.265, 8.072, 8.95], [3.051, 4.965, 6.858], [5.266, 5.214, 2.658], [0.819, 9.892, 6.64], [9.732, 9.469, 2.032], [7.793, 9.385, 0.18], [0.771, 2.278, 0.143], [1.193, 1.977, 2.674], [6.053, 3.866, 0.668], [10.325, 5.962, 3.499], [5.611, 6.426, 0.293], [2.671, 0.744, 0.843], [1.546, 8.349, 2.353], [8.465, 3.073, 5.219], [1.619, 1.383, 8.12], [7.433, 1.802, 10.217], [4.615, 9.678, 1.034], [6.312, 8.256, 2.426], [4.855, 5.89, 8.467], [6.36, 2.825, 3.566], [9.771, 1.539, 8.917], [10.188, 7.704, 5.637], [8.926, 8.573, 8.558], [0.052, 4.579, 5.969], [3.453, 2.378, 4.026], [5.974, 1.07, 5.949], [10.137, 7.227, 0.801], [8.569, 4.149, 7.532], [4.091, 10.542, 9.203], [3.982, 8.484, 3.339]], "Sc": [[1.133, 5.285, 7.428], [0.01, 7.915, 9.17], [4.706, 3.213, 2.477], [8.207, 8.005, 1.772]], "Si": [[0.608, 2.285, 9.039], [6.219, 5.368, 1.356], [2.0, 2.152, 1.234], [8.854, 5.026, 8.934], [4.079, 0.323, 0.141], [9.441, 6.803, 4.517], [4.447, 5.793, 6.887], [7.88, 2.369, 3.808], [1.738, 0.649, 6.685], [7.556, 9.106, 9.19], [9.065, 4.393, 5.971], [6.449, 0.099, 4.694], [6.04, 6.513, 9.334], [2.43, 8.897, 3.586], [0.973, 8.328, 6.199], [2.082, 1.49, 3.977], [0.327, 8.612, 1.311], [5.123, 9.315, 2.495], [6.025, 2.566, 10.214]]}}, "run_times": ["a learned potential's quench at 7 K/ps in LAMMPS, 4 melts to a run, 4 runs (401 atoms): 2,743 to 3,949 s each on 4 vCPUs (AMD EPYC, Intel Xeon).", "a learned potential's quench of 6 small cells in LAMMPS (79 atoms): 244 s on 4 vCPUs (AMD EPYC).", "r²SCAN relaxation, 6 runs (79 to 82 atoms): 27 to 97 s each on 16 vCPUs (AMD EPYC, Intel Xeon).", "r²SCAN single point, 6 runs (79 to 82 atoms): 5 to 14 s each on 16 vCPUs (AMD EPYC, Intel Xeon).", "HSE06 single point, 6 runs (79 to 82 atoms): 14 to 37 s each on 16 vCPUs (AMD EPYC, Intel Xeon)."]}